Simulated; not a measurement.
{"material": "P-6m2 NbN(10-10) on F-43m CdSe(110)", "family": "metals on semiconductors and insulators", "design": {"substrate": "CdSe F-43m", "film": "NbN P-6m2", "fit": 1}, "method": "One abrupt interface between two stoichiometric slabs in vacuum, at 0 K, with the film strained to the substrate. Indices are on the axes of each space group's standard setting. Each crystal was relaxed beforehand in r²SCAN+rVV10 in VASP. The learned potential PET-MAD ranked its faces and endings, and with D3 chose the arrangement, and but for magnetic metals and some other magnets set the film's thinning and inner displacements and each slab's far face, which DFT holds as they are. r²SCAN+rVV10 in our DFT code (PAW, 480 eV, dipole correction) relaxed up to 6 Å on each side of the interface, and the same atoms of each slab alone, for up to three pairs of endings. The values are those of the pair with the highest work of separation less the cost of its two cuts, which is the potential's less what the bare slabs gain in DFT. Band edges are those of the unstrained bulk crystals in HSE06, plus any spin–orbit shift from r²SCAN in VASP, lined up by the atoms' potentials in each slab's middle, and followed to the interface along any field there.", "check_against_measurements": {"summary": "The barriers were compared with published measurements on 249 pairs, whatever face was measured and with a pair's two barriers related by its measured gap, and were 0.45 eV off for electrons and 0.53 for holes (root mean square), with the largest misses on wide gaps. Their differences between two substrates under one metal beat predicting none, though for electrons only narrowly without the gaps of over 5 eV, but those between two metals on one substrate didn't: they were 0.44 eV off against 0.38, though 70% of those measured at 0.2 eV or more had the right sign. The works were compared with those of 62 pairs, mostly from liquid drops on ceramics or glass and then raised by 28% (the median by which the solid metals' calculated surface energies exceed their liquids' measured surface tensions), and were 0.76 J/m² too high on average, most of all on nitrides, SiC and diamond, and their differences were worse than predicting none (1.04 against 0.54 J/m²). The dipole is unchecked. Where two metals' barriers were calculated to differ by 0.65 eV or more, the measured difference was typically a third of that, so a ranking of metals is the calculation's, and may not hold in real contacts. The 25 electron barriers that were calculated at 0.6 eV or less, with 1.5 eV or more for holes, were 0.5 eV too low on average. About a fifth of the library was added after this comparison: most of its magnets, ordered alloys and semimetals, every crystal of over 24 atoms, and those with Pr, Nd or a noble gas. Eleven electron barriers with those metals, seven of them Cr's, were then 0.77 eV off, or 0.43 without Cr on BN, which was 2.2 eV too low. Three more were stopped unfinished.", "properties": {"electron barrier": {"bar": "missed, with an error in a change of substrate of 0.63 eV, against a bar of 0.40 and 1.31 for predicting no change", "least_change_taken_as_resolved": "0.65 eV"}, "hole barrier": {"bar": "missed, with an error in a change of substrate of 0.80 eV, against a bar of 0.40 and 1.71 for predicting no change", "least_change_taken_as_resolved": "0.8 eV"}}, "failed": {"a barrier's change between two metals on one substrate": "an error of 0.44 eV, against a bar of 0.40 and 0.38 for predicting no change", "work of separation": "an error in a change of 1.04 J/m², against a bar of 0.45 and 0.54 for predicting no change"}}, "warnings": ["Nothing tests how far the two crystals would react in time, or whether this interface could be grown. Other faces, endings or oxygen contents can give very different values."], "caution": "Some of these results are doubtful; see the notes after them.", "substrate": {"formula": "CdSe", "space_group": "F-43m", "lattice_lengths_A": [6.111, 6.111, 6.111], "face": "(110)", "cells_in_the_ending": 1, "outer_planes_before_relaxing": "CdSe, CdSe at 2.2 Å", "on_the_relaxed_bare_face": "each element's outermost atom lies at a depth of 0.0 Å for Se and 0.7 Å for Cd", "hse06_gap_eV": 1.39, "r2scan_rvv10_gap_without_spin_orbit_coupling_eV": 1.01, "spin_orbit_coupling_included": true, "bare_ionisation_energy_eV": 6.18, "bare_electron_affinity_eV": 4.79}, "film": {"formula": "NbN", "space_group": "P-6m2", "lattice_lengths_A": [2.948, 2.948, 2.873], "face": "(10-10)", "cells_in_the_ending": 1, "outer_planes_before_relaxing": "N, Nb at 0.9 Å, N at 2.6 Å", "on_the_relaxed_bare_face": "each element's outermost atom lies at a depth of 0.0 Å for N and 0.6 Å for Nb", "note": "The lattice lengths are the unstrained crystal's, and the bare levels the strained film's.", "bare_work_function_eV": 5.42}, "fit": "6 cells of NbN(10-10) on 2 of CdSe(110), with [1-210] along [001], in 52.8 Å² and 104 atoms; the film is strained by +3.6% and +0.3% in the plane and −1.0% along its normal", "values": {"electron_barrier_eV": 0.7, "hole_barrier_eV": 0.69, "work_of_separation_J_per_m2": 0.47, "shortest_distance_across_A": 2.33, "interface_dipole_eV": -0.08}, "standard_errors": {}, "definitions": {"electron_barrier_eV": "The substrate's conduction edge less the Fermi level.", "hole_barrier_eV": "The Fermi level less the substrate's valence edge.", "work_of_separation_J_per_m2": "The energy to part the interface into two relaxed slabs, with the film still strained.", "shortest_distance_across_A": "The shortest distance between an atom of the substrate and one of the film.", "interface_dipole_eV": "How far joining raises the film's levels against the substrate's, from where a common vacuum level puts them."}, "search": ["the learned potential PET-MAD, with D3's dispersion, relaxed 32 placings, and has a work of separation of 0.60 J/m² for this one", "CdSe ends, before relaxing and in one cell of its face, in CdSe, CdSe at 2.2 Å", "NbN ends, before relaxing and in one cell of its face, in N, Nb at 0.9 Å, N at 2.6 Å"], "other_endings": [], "bonding": "shortest distance across 2.33 Å (N–Cd, the film's atom first); contacts within 1.17 times their covalent radii and 0.7 Å of both atoms' shortest: N–Cd 1.9 per nm² at 2.33 Å, Nb–Se 3.8 per nm² at 2.94 Å, Nb–Cd 1.9 per nm² at 3.27 Å", "structure": {"cell_A": [[0.0, 6.111, 0.0], [-8.642, 0.0, 0.0], [0.0, 0.0, 48.0]], "symbols": "Cd Se Cd Se Cd Se Cd Se Cd Se Cd Se Cd Se Cd Se Cd Se Cd Se Cd Se Cd Se Cd Se Cd Se Cd Se Cd Se Cd Se Cd Se Cd Se Cd Se Cd Se Cd Se Nb N Nb N Nb N Nb N Nb N Nb N Nb N Nb N Nb N Nb N Nb N Nb N Nb N Nb N Nb N Nb N Nb N Nb N Nb N Nb N Nb N Nb N Nb N Nb N Nb N Nb N Nb N Nb N Nb N Nb N", "substrate_atoms": 44, "positions_from_the_learned_potential_A": [[-4.32, 0.48, 7.38], [-2.15, 1.69, 6.65], [-2.16, 3.07, 8.87], [-4.32, 4.6, 9.04], [-4.32, 0.04, 11.2], [-2.16, 1.57, 11.11], [-2.16, 3.06, 13.3], [-4.32, 4.58, 13.3], [-4.32, 0.0, 15.47], [-2.16, 1.53, 15.47], [-2.16, 3.06, 17.63], [-4.32, 4.58, 17.63], [-4.32, 0.0, 19.79], [-2.16, 1.53, 19.79], [-2.16, 3.06, 21.95], [-4.32, 4.58, 21.95], [-4.33, 0.05, 24.08], [-2.13, 1.51, 24.08], [-2.16, 3.06, 26.23], [-4.34, 4.5, 26.13], [-4.35, 5.95, 28.24], [-2.33, 1.49, 28.28], [-8.64, 0.48, 7.38], [-6.48, 1.69, 6.65], [-6.48, 3.07, 8.87], [-8.64, 4.6, 9.04], [-8.64, 0.04, 11.2], [-6.48, 1.57, 11.11], [-6.48, 3.06, 13.3], [0.0, 4.58, 13.3], [0.0, 0.0, 15.47], [-6.48, 1.53, 15.47], [-6.48, 3.06, 17.63], [0.0, 4.58, 17.63], [0.0, 0.0, 19.79], [-6.48, 1.53, 19.79], [-6.48, 3.06, 21.95], [0.0, 4.58, 21.95], [-0.01, 6.05, 24.15], [-6.53, 1.51, 24.08], [-6.52, 3.06, 26.23], [-0.02, 4.58, 26.37], [-0.03, 0.19, 28.39], [-6.38, 1.49, 28.28], [-2.91, 1.57, 41.35], [-4.35, 0.04, 40.59], [-2.9, 0.04, 38.89], [-4.35, 4.62, 38.04], [-2.9, 1.57, 36.35], [-4.34, 0.04, 35.52], [-2.91, 0.05, 33.81], [-4.34, 4.62, 32.98], [-2.89, 4.59, 31.27], [-4.35, 6.08, 30.57], [-2.91, 4.62, 41.35], [-4.35, 3.09, 40.59], [-2.9, 3.1, 38.89], [-4.35, 1.57, 38.04], [-2.9, 4.62, 36.35], [-4.34, 3.1, 35.52], [-2.91, 3.08, 33.81], [-4.35, 1.57, 32.94], [-2.9, 1.6, 31.14], [-4.35, 3.14, 30.6], [-5.79, 1.57, 41.35], [-7.23, 0.04, 40.59], [-5.79, 0.04, 38.89], [-7.23, 4.62, 38.04], [-5.79, 1.57, 36.35], [-7.23, 0.04, 35.52], [-5.78, 0.05, 33.81], [-7.22, 4.62, 33.03], [-5.8, 4.6, 31.27], [-7.28, 6.1, 30.68], [-5.79, 4.62, 41.35], [-7.23, 3.09, 40.59], [-5.79, 3.1, 38.89], [-7.23, 1.57, 38.04], [-5.79, 4.62, 36.35], [-7.23, 3.1, 35.52], [-5.78, 3.08, 33.81], [-7.22, 1.57, 33.0], [-5.8, 1.6, 31.15], [-7.26, 3.14, 30.71], [-0.02, 1.57, 41.35], [-1.47, 0.04, 40.59], [-0.02, 0.04, 38.89], [-1.47, 4.62, 38.04], [-0.02, 1.57, 36.35], [-1.46, 0.04, 35.52], [-0.02, 0.04, 33.84], [-1.47, 4.62, 33.03], [-0.02, 4.6, 31.31], [-1.41, 6.1, 30.67], [-0.02, 4.62, 41.35], [-1.47, 3.09, 40.59], [-0.02, 3.1, 38.89], [-1.47, 1.57, 38.04], [-0.02, 4.62, 36.35], [-1.46, 3.1, 35.52], [-0.02, 3.09, 33.84], [-1.47, 1.57, 33.0], [-0.03, 1.58, 31.31], [-1.43, 3.14, 30.7]], "relaxed_positions_A": [[-4.32, 0.48, 7.38], [-2.15, 1.69, 6.65], [-2.16, 3.07, 8.87], [-4.32, 4.6, 9.04], [-4.32, 0.04, 11.2], [-2.16, 1.57, 11.11], [-2.16, 3.06, 13.3], [-4.32, 4.58, 13.3], [-4.32, 0.0, 15.47], [-2.16, 1.53, 15.47], [-2.16, 3.06, 17.63], [-4.32, 4.58, 17.63], [-4.32, 0.0, 19.79], [-2.16, 1.53, 19.79], [-2.16, 3.06, 21.95], [-4.32, 4.58, 21.95], [-4.33, 0.07, 24.06], [-2.13, 1.52, 24.08], [-2.18, 3.08, 26.21], [-4.34, 4.55, 26.13], [-4.35, 6.0, 28.26], [-2.31, 1.53, 28.29], [-8.64, 0.48, 7.38], [-6.48, 1.69, 6.65], [-6.48, 3.07, 8.87], [-8.64, 4.6, 9.04], [-8.64, 0.04, 11.2], [-6.48, 1.57, 11.11], [-6.48, 3.06, 13.3], [0.0, 4.58, 13.3], [0.0, 0.0, 15.47], [-6.48, 1.53, 15.47], [-6.48, 3.06, 17.63], [0.0, 4.58, 17.63], [0.0, 0.0, 19.79], [-6.48, 1.53, 19.79], [-6.48, 3.06, 21.95], [0.0, 4.58, 21.95], [-0.01, 6.05, 24.14], [-6.53, 1.52, 24.08], [-6.5, 3.08, 26.22], [-0.02, 4.58, 26.35], [-0.03, 0.21, 28.34], [-6.39, 1.52, 28.29], [-2.9, 1.54, 41.36], [-4.34, 0.01, 40.59], [-2.9, 0.02, 38.9], [-4.35, 4.6, 38.05], [-2.9, 1.54, 36.36], [-4.34, 0.02, 35.52], [-2.9, 0.02, 33.82], [-4.34, 4.61, 33.02], [-2.89, 4.59, 31.29], [-4.34, 6.07, 30.59], [-2.9, 4.6, 41.36], [-4.34, 3.07, 40.59], [-2.9, 3.07, 38.9], [-4.35, 1.54, 38.05], [-2.9, 4.6, 36.36], [-4.34, 3.07, 35.52], [-2.9, 3.07, 33.83], [-4.34, 1.54, 32.96], [-2.89, 1.57, 31.17], [-4.34, 3.1, 30.68], [-5.78, 1.54, 41.36], [-7.22, 0.01, 40.59], [-5.78, 0.02, 38.9], [-7.23, 4.6, 38.05], [-5.78, 1.54, 36.36], [-7.22, 0.02, 35.52], [-5.78, 0.02, 33.82], [-7.21, 4.6, 33.06], [-5.79, 4.59, 31.29], [-7.26, 6.08, 30.72], [-5.78, 4.6, 41.36], [-7.22, 3.07, 40.59], [-5.78, 3.07, 38.9], [-7.23, 1.54, 38.05], [-5.78, 4.6, 36.36], [-7.22, 3.07, 35.52], [-5.78, 3.07, 33.83], [-7.23, 1.54, 33.02], [-5.79, 1.57, 31.18], [-7.24, 3.11, 30.77], [-0.02, 1.54, 41.36], [-1.46, 0.01, 40.59], [-0.02, 0.02, 38.9], [-1.46, 4.6, 38.05], [-0.02, 1.54, 36.36], [-1.46, 0.02, 35.52], [-0.02, 0.02, 33.85], [-1.47, 4.6, 33.05], [-0.02, 4.59, 31.34], [-1.42, 6.08, 30.71], [-0.02, 4.6, 41.36], [-1.46, 3.07, 40.59], [-0.02, 3.07, 38.9], [-1.46, 1.54, 38.05], [-0.02, 4.6, 36.36], [-1.46, 3.07, 35.52], [-0.02, 3.07, 33.85], [-1.46, 1.54, 33.02], [-0.02, 1.56, 31.31], [-1.44, 3.11, 30.76]], "largest_force_eV_per_A": 0.027}, "notes_on_the_results": {"known_limit": "Against measurements of liquid metals on crystals with a gap, this method's works of separation did worse than predicting no change. They are those of ideal, clean faces, and can be many times the measured ones, above all on diamond, SiC and nitrides. Our DFT code often warns that a k-mesh, which is shifted off Γ, lacks the crystal's symmetry. For 107 bulk crystals with that warning, the HSE06 gaps were within 0.1 eV of VASP's. Its effect on the slabs is untested. "}, "run_times": ["structure search with the learned potential PET-MAD and D3 (104 atoms): 135 s on 16 vCPUs (AMD EPYC).", "r²SCAN+rVV10 potentials and edges of a bulk crystal in our DFT code (2 atoms): 6 s on 16 vCPUs (Intel Xeon).", "HSE06 band edges of a bulk crystal in our DFT code (2 atoms): 11 s on 16 vCPUs (Intel Xeon).", "r²SCAN+rVV10 relaxation of a slab in our DFT code, 3 runs (44 to 104 atoms): 25 to 490 s each on 16 vCPUs (AMD EPYC, Intel Xeon).", "r²SCAN+rVV10 single point of a slab in our DFT code, 3 runs (44 to 104 atoms): 46 to 238 s each on 16 vCPUs (AMD EPYC)."]}